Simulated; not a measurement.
{"material": "I4/mmm Ca₄Bi₂O(001) on P4/nmm Ba₂OTe(001)", "family": "junctions of semiconductors and insulators", "design": {"substrate": "Ba2OTe", "film": "Ca4Bi2O", "fit": 1}, "method": "One abrupt interface between two stoichiometric slabs in vacuum, at 0 K, with the film strained to the substrate. Indices are on the axes of each space group's standard setting. Each crystal was relaxed beforehand in r²SCAN+rVV10 in VASP. The learned potential PET-MAD ranked its faces and endings, and with D3 chose the arrangement, and but for magnetic metals and some other magnets set the film's thinning and inner displacements and each slab's far face, which DFT holds as they are. r²SCAN+rVV10 in our DFT code (PAW, 480 eV, dipole correction) relaxed up to 6 Å on each side of the interface, and the same atoms of each slab alone, for up to three pairs of endings. The values are those of the pair with the highest work of separation less the cost of its two cuts, which is the potential's less what the bare slabs gain in DFT. Band edges are those of the unstrained bulk crystals in HSE06, plus any spin–orbit shift from r²SCAN in VASP, lined up by the atoms' potentials in each slab's middle, and followed to the interface along any field there.", "check_against_measurements": {"summary": "The valence offsets were compared with published measurements on 103 pairs, whatever face was measured, and the conduction offsets on 40, many of them derived from measured gaps. They were 0.91 and 0.93 eV off (root mean square). Half of the valence offsets were within 0.38 eV, but 19 missed by over 1 eV, and the worst by 3.9 eV. Sorted afterwards, those with a face that is said to be made neutral by a partly filled plane, or with a warning of a field, did no better than predicting no change, and those with a gap of over 6 eV were about 1.2 eV off. The work and the dipole are unchecked. About a fifth of the library was added after this comparison: most of its magnets, ordered alloys and semimetals, every crystal of over 24 atoms, and those with Pr, Nd or a noble gas.", "properties": {"valence offset": {"bar": "missed, with a mean error in a change of 0.92 eV, against a bar of 0.35 and 1.76 for predicting no change", "least_change_taken_as_resolved": "0.95 eV"}, "conduction offset": {"bar": "missed, with a mean error in a change of 0.70 eV, against a bar of 0.35 and 1.42 for predicting no change", "least_change_taken_as_resolved": "0.95 eV"}}}, "known_limit": "Our DFT code often warns that a k-mesh, which is shifted off Γ, lacks the crystal's symmetry. For 107 bulk crystals with that warning, the HSE06 gaps were within 0.1 eV of VASP's. Its effect on the slabs is untested.", "warnings": ["Nothing tests how far the two crystals would react in time, or whether this interface could be grown. Other faces, endings or oxygen contents can give very different values."], "substrate": {"formula": "Ba2OTe", "space_group": "P4/nmm", "lattice_lengths_A": [5.042, 5.042, 9.982], "face": "(001)", "cells_in_the_ending": 1, "outer_planes_before_relaxing": "Ba, Te at 0.4 Å, O at 2.4 Å", "on_the_relaxed_bare_face": "each element's outermost atom lies at a depth of 0.0 Å for Ba, 0.3 Å for Te and 2.4 Å for O", "hse06_gap_eV": 2.42, "r2scan_rvv10_gap_without_spin_orbit_coupling_eV": 2.1, "spin_orbit_coupling_included": true, "bare_ionisation_energy_eV": 4.45, "bare_electron_affinity_eV": 2.03}, "film": {"formula": "Ca4Bi2O", "space_group": "I4/mmm", "lattice_lengths_A": [4.722, 4.722, 16.466], "face": "(001)", "cells_in_the_ending": 1, "outer_planes_before_relaxing": "Ca, Bi at 0.4 Å, Ca₂O at 2.7 Å", "on_the_relaxed_bare_face": "each element's outermost atom lies at a depth of 0.0 Å for Ca, 0.2 Å for Bi and 2.5 Å for O", "note": "The lattice lengths are the unstrained crystal's, and the bare levels the strained film's.", "hse06_gap_eV": 0.92, "r2scan_rvv10_gap_without_spin_orbit_coupling_eV": 1.15, "spin_orbit_coupling_included": true, "bare_ionisation_energy_eV": 3.25, "bare_electron_affinity_eV": 2.33}, "fit": "5 cells of Ca₄Bi₂O(001) on 4 of Ba₂OTe(001), with [120] along [100], in 101.7 Å² and 169 atoms; the film is strained by −4.5% and −4.5% in the plane and +2.6% along its normal", "values": {"valence_offset_eV": 2.05, "conduction_offset_eV": 0.56, "work_of_separation_J_per_m2": 0.41, "shortest_distance_across_A": 3.25, "interface_dipole_eV": 0.86, "alignment": "staggered (type II), with the lower conduction edge in Ba₂OTe and the higher valence edge in Ca₄Bi₂O"}, "standard_errors": {}, "definitions": {"valence_offset_eV": "The film's valence edge less the substrate's.", "conduction_offset_eV": "The film's conduction edge less the substrate's.", "work_of_separation_J_per_m2": "The energy to part the interface into two relaxed slabs, with the film still strained.", "shortest_distance_across_A": "The shortest distance between an atom of the substrate and one of the film.", "interface_dipole_eV": "How far joining raises the film's levels against the substrate's, from where a common vacuum level puts them."}, "search": ["the learned potential PET-MAD, with D3's dispersion, relaxed 32 placings, and has a work of separation of 0.44 J/m² for this one", "Ba₂OTe ends, before relaxing and in one cell of its face, in Ba, Te at 0.4 Å, O at 2.4 Å", "Ca₄Bi₂O ends, before relaxing and in one cell of its face, in Ca, Bi at 0.4 Å, Ca₂O at 2.7 Å"], "other_endings": [], "bonding": "shortest distance across 3.25 Å (Ca–Te, the film's atom first); contacts within 1.17 times their covalent radii and 0.7 Å of both atoms' shortest: Ca–Te 2.0 per nm² at 3.25–3.27 Å, Ca–Ba 3.9 per nm² at 3.80–4.32 Å, Bi–Ba 2.0 per nm² at 3.84–3.87 Å", "structure": {"cell_A": [[10.083, 0.0, 0.0], [0.0, 10.083, 0.0], [0.0, 0.0, 56.0]], "symbols": "Ba Te O Ba Ba O Te Ba Ba Te O Ba Ba O Te Ba Ba Te O Ba Ba O Te Ba Ba Te O Ba Ba O Te Ba Ba Te O Ba Ba O Te Ba Ba Te O Ba Ba O Te Ba Ba Te O Ba Ba O Te Ba Ba Te O Ba Ba O Te Ba Ca Bi Ca Ca O Bi Ca Ca Bi Ca Ca O Bi Ca Ca Bi Ca Ca O Bi Ca Ca Bi Ca Ca O Bi Ca Ca Bi Ca Ca O Bi Ca Ca Bi Ca Ca O Bi Ca Ca Bi Ca Ca O Bi Ca Ca Bi Ca Ca O Bi Ca Ca Bi Ca Ca O Bi Ca Ca Bi Ca Ca O Bi Ca Ca Bi Ca Ca O Bi Ca Ca Bi Ca Ca O Bi Ca Ca Bi Ca Ca O Bi Ca Ca Bi Ca Ca O Bi Ca Ca Bi Ca Ca O Bi Ca", "substrate_atoms": 64, "positions_from_the_learned_potential_A": [[0.0, 2.52, 6.91], [2.52, 0.0, 7.23], [0.0, 2.53, 9.29], [10.08, 10.08, 10.2], [2.51, 2.52, 10.19], [2.52, 0.0, 11.07], [0.0, 2.52, 13.16], [2.52, 0.0, 13.51], [0.0, 2.52, 16.83], [2.52, 0.0, 17.18], [0.0, 2.52, 19.26], [10.08, 0.02, 20.13], [2.53, 2.51, 20.13], [2.49, 10.05, 21.01], [10.07, 2.42, 23.05], [2.46, 0.03, 23.41], [0.0, 7.57, 6.91], [2.52, 5.04, 7.23], [0.0, 7.57, 9.29], [10.08, 5.04, 10.2], [2.51, 7.56, 10.19], [2.52, 5.04, 11.07], [0.0, 7.56, 13.16], [2.52, 5.04, 13.51], [0.0, 7.56, 16.83], [2.52, 5.04, 17.18], [0.0, 7.56, 19.26], [0.01, 5.02, 20.14], [2.51, 7.55, 20.14], [2.54, 5.03, 21.01], [0.07, 7.46, 23.21], [2.57, 4.95, 23.41], [5.05, 2.52, 6.91], [7.56, 0.0, 7.23], [5.05, 2.53, 9.29], [5.04, 10.08, 10.2], [7.56, 2.52, 10.19], [7.56, 0.0, 11.07], [5.04, 2.52, 13.16], [7.56, 0.0, 13.51], [5.04, 2.52, 16.83], [7.56, 0.0, 17.18], [5.04, 2.52, 19.26], [5.02, 10.08, 20.14], [7.56, 2.51, 20.16], [7.53, 10.04, 21.05], [5.03, 2.57, 23.08], [7.49, 10.07, 23.43], [5.05, 7.57, 6.91], [7.56, 5.04, 7.23], [5.05, 7.57, 9.29], [5.04, 5.04, 10.2], [7.56, 7.56, 10.19], [7.56, 5.04, 11.07], [5.04, 7.56, 13.16], [7.56, 5.04, 13.51], [5.04, 7.56, 16.83], [7.56, 5.04, 17.18], [5.04, 7.56, 19.26], [5.05, 5.02, 20.13], [7.57, 7.55, 20.12], [7.58, 5.06, 21.06], [4.98, 7.62, 23.2], [7.63, 5.02, 23.43], [2.62, 2.47, 49.09], [1.61, 9.53, 48.88], [0.6, 1.47, 46.46], [3.63, 0.46, 46.46], [2.62, 2.48, 46.56], [1.61, 9.54, 44.06], [2.62, 2.48, 43.61], [1.61, 9.53, 40.81], [2.62, 2.48, 40.37], [3.63, 0.46, 37.99], [0.6, 1.47, 37.99], [1.61, 9.54, 37.99], [2.62, 2.48, 35.61], [1.61, 9.54, 35.16], [2.62, 2.48, 32.36], [1.61, 9.53, 31.92], [0.62, 1.48, 29.56], [3.65, 0.42, 29.52], [2.62, 2.48, 29.37], [1.67, 9.51, 27.11], [0.5, 6.66, 26.31], [4.63, 8.52, 49.09], [3.63, 5.5, 48.88], [2.62, 7.52, 46.46], [5.64, 6.51, 46.46], [4.63, 8.53, 46.56], [3.63, 5.5, 44.06], [4.63, 8.53, 43.61], [3.63, 5.5, 40.81], [4.64, 8.53, 40.37], [5.64, 6.51, 37.99], [2.62, 7.52, 37.99], [3.63, 5.5, 37.99], [4.63, 8.53, 35.61], [3.63, 5.5, 35.16], [4.64, 8.53, 32.36], [3.63, 5.5, 31.92], [2.62, 7.52, 29.56], [5.62, 6.54, 29.56], [4.63, 8.52, 29.88], [3.56, 5.53, 27.11], [2.64, 2.48, 26.91], [8.67, 0.46, 49.09], [7.66, 7.52, 48.88], [6.65, 9.53, 46.46], [9.68, 8.53, 46.46], [8.67, 0.46, 46.56], [7.66, 7.52, 44.06], [8.67, 0.46, 43.61], [7.66, 7.52, 40.81], [8.67, 0.46, 40.37], [9.68, 8.53, 37.99], [6.65, 9.54, 37.99], [7.66, 7.52, 37.99], [8.67, 0.46, 35.61], [7.66, 7.52, 35.16], [8.67, 0.46, 32.36], [7.66, 7.52, 31.92], [6.63, 9.5, 29.54], [9.7, 8.5, 29.56], [8.69, 0.46, 29.38], [7.65, 7.52, 27.08], [6.57, 4.42, 27.01], [0.6, 6.51, 49.09], [9.68, 3.48, 48.88], [8.67, 5.5, 46.46], [1.61, 4.49, 46.46], [0.6, 6.51, 46.56], [9.68, 3.49, 44.06], [0.6, 6.51, 43.61], [9.68, 3.48, 40.81], [0.6, 6.51, 40.37], [1.61, 4.49, 37.99], [8.67, 5.5, 37.99], [9.68, 3.49, 37.99], [0.6, 6.51, 35.61], [9.68, 3.49, 35.16], [0.6, 6.51, 32.36], [9.68, 3.48, 31.92], [8.69, 5.53, 29.54], [1.58, 4.53, 29.52], [0.61, 6.52, 29.88], [9.67, 3.59, 27.1], [8.75, 0.53, 26.99], [6.65, 4.49, 49.09], [5.64, 1.47, 48.88], [4.63, 3.48, 46.46], [7.66, 2.48, 46.46], [6.65, 4.49, 46.56], [5.64, 1.47, 44.06], [6.65, 4.49, 43.61], [5.64, 1.47, 40.81], [6.65, 4.49, 40.37], [7.66, 2.48, 37.99], [4.63, 3.49, 37.99], [5.64, 1.47, 37.99], [6.65, 4.49, 35.61], [5.64, 1.47, 35.16], [6.65, 4.49, 32.36], [5.64, 1.47, 31.92], [4.61, 3.47, 29.57], [7.66, 2.48, 29.56], [6.63, 4.5, 29.39], [5.65, 1.36, 27.11], [4.7, 8.38, 26.3]], "relaxed_positions_A": [[0.0, 2.52, 6.91], [2.52, 0.0, 7.23], [0.0, 2.53, 9.29], [10.08, 10.08, 10.2], [2.51, 2.52, 10.19], [2.52, 0.0, 11.07], [0.0, 2.52, 13.16], [2.52, 0.0, 13.51], [0.0, 2.52, 16.83], [2.52, 0.0, 17.18], [0.0, 2.52, 19.26], [10.08, 0.01, 20.14], [2.52, 2.51, 20.14], [2.49, 10.05, 21.03], [10.08, 2.46, 23.02], [2.45, 0.03, 23.45], [0.0, 7.57, 6.91], [2.52, 5.04, 7.23], [0.0, 7.57, 9.29], [10.08, 5.04, 10.2], [2.51, 7.56, 10.19], [2.52, 5.04, 11.07], [0.0, 7.56, 13.16], [2.52, 5.04, 13.51], [0.0, 7.56, 16.83], [2.52, 5.04, 17.18], [0.0, 7.56, 19.26], [0.02, 5.02, 20.16], [2.52, 7.55, 20.15], [2.55, 5.04, 21.03], [0.06, 7.45, 23.2], [2.59, 4.96, 23.45], [5.05, 2.52, 6.91], [7.56, 0.0, 7.23], [5.05, 2.53, 9.29], [5.04, 10.08, 10.2], [7.56, 2.52, 10.19], [7.56, 0.0, 11.07], [5.04, 2.52, 13.16], [7.56, 0.0, 13.51], [5.04, 2.52, 16.83], [7.56, 0.0, 17.18], [5.04, 2.52, 19.26], [5.02, 10.08, 20.16], [7.56, 2.51, 20.17], [7.55, 10.04, 21.08], [5.03, 2.54, 23.03], [7.52, 10.08, 23.47], [5.05, 7.57, 6.91], [7.56, 5.04, 7.23], [5.05, 7.57, 9.29], [5.04, 5.04, 10.2], [7.56, 7.56, 10.19], [7.56, 5.04, 11.07], [5.04, 7.56, 13.16], [7.56, 5.04, 13.51], [5.04, 7.56, 16.83], [7.56, 5.04, 17.18], [5.04, 7.56, 19.26], [5.05, 5.02, 20.15], [7.57, 7.56, 20.15], [7.58, 5.06, 21.09], [5.0, 7.63, 23.19], [7.61, 5.01, 23.47], [2.61, 2.48, 49.16], [1.61, 9.54, 48.95], [0.6, 1.48, 46.52], [3.62, 0.47, 46.52], [2.61, 2.48, 46.62], [1.61, 9.54, 44.12], [2.61, 2.49, 43.68], [1.61, 9.54, 40.88], [2.62, 2.48, 40.44], [3.62, 0.47, 38.05], [0.6, 1.48, 38.05], [1.61, 9.55, 38.05], [2.62, 2.49, 35.67], [1.61, 9.54, 35.23], [2.62, 2.48, 32.42], [1.61, 9.54, 31.98], [0.62, 1.49, 29.61], [3.65, 0.42, 29.58], [2.62, 2.48, 29.4], [1.68, 9.51, 27.16], [0.48, 6.68, 26.34], [4.63, 8.53, 49.16], [3.62, 5.51, 48.95], [2.61, 7.53, 46.52], [5.64, 6.52, 46.52], [4.63, 8.53, 46.62], [3.62, 5.51, 44.12], [4.63, 8.54, 43.68], [3.62, 5.51, 40.88], [4.63, 8.53, 40.44], [5.64, 6.52, 38.05], [2.62, 7.53, 38.05], [3.62, 5.51, 38.05], [4.63, 8.54, 35.67], [3.62, 5.51, 35.23], [4.63, 8.53, 32.42], [3.63, 5.51, 31.98], [2.62, 7.53, 29.61], [5.61, 6.54, 29.61], [4.63, 8.52, 29.94], [3.55, 5.54, 27.15], [2.63, 2.49, 26.99], [8.66, 0.47, 49.16], [7.66, 7.52, 48.95], [6.65, 9.54, 46.52], [9.67, 8.54, 46.52], [8.66, 0.47, 46.62], [7.66, 7.53, 44.12], [8.66, 0.47, 43.68], [7.66, 7.53, 40.88], [8.67, 0.47, 40.44], [9.68, 8.54, 38.05], [6.65, 9.54, 38.05], [7.66, 7.53, 38.05], [8.67, 0.47, 35.67], [7.66, 7.53, 35.23], [8.67, 0.47, 32.42], [7.66, 7.53, 31.98], [6.63, 9.51, 29.59], [9.7, 8.51, 29.61], [8.69, 0.47, 29.42], [7.64, 7.53, 27.15], [6.57, 4.44, 27.08], [0.6, 6.52, 49.16], [9.67, 3.49, 48.95], [8.66, 5.51, 46.52], [1.61, 4.5, 46.52], [0.6, 6.52, 46.62], [9.67, 3.49, 44.12], [0.6, 6.52, 43.68], [9.67, 3.49, 40.88], [0.6, 6.52, 40.44], [1.61, 4.5, 38.05], [8.67, 5.51, 38.05], [9.67, 3.5, 38.05], [0.6, 6.52, 35.67], [9.67, 3.49, 35.23], [0.6, 6.52, 32.42], [9.68, 3.49, 31.98], [8.68, 5.54, 29.59], [1.58, 4.55, 29.57], [0.6, 6.53, 29.94], [9.67, 3.6, 27.15], [8.75, 0.53, 27.06], [6.65, 4.5, 49.16], [5.64, 1.47, 48.95], [4.63, 3.49, 46.52], [7.66, 2.49, 46.52], [6.65, 4.5, 46.62], [5.64, 1.48, 44.12], [6.65, 4.5, 43.68], [5.64, 1.48, 40.88], [6.65, 4.5, 40.44], [7.66, 2.49, 38.05], [4.63, 3.49, 38.05], [5.64, 1.48, 38.05], [6.65, 4.5, 35.67], [5.64, 1.48, 35.23], [6.65, 4.5, 32.42], [5.64, 1.48, 31.98], [4.61, 3.48, 29.62], [7.66, 2.48, 29.61], [6.63, 4.5, 29.42], [5.65, 1.37, 27.15], [4.71, 8.38, 26.33]], "largest_force_eV_per_A": 0.029}, "notes_on_the_results": {"warnings": ["In the slab of Ca₄Bi₂O, the elements' potentials have shifted from the bulk's by amounts that differ by 0.30 eV, and their mean places its edges."]}, "run_times": ["structure search with the learned potential PET-MAD and D3 (169 atoms): 191 s on 16 vCPUs (AMD EPYC).", "r²SCAN+rVV10 potentials and edges of a bulk crystal in our DFT code, 2 runs (7 to 8 atoms): 6 to 9 s each on 16 vCPUs (AMD EPYC, Intel Xeon).", "HSE06 band edges of a bulk crystal in our DFT code, 2 runs (7 to 8 atoms): 7 to 8 s each on 16 vCPUs (AMD EPYC).", "r²SCAN+rVV10 relaxation of a slab in our DFT code, 3 runs (64 to 169 atoms): 32 to 547 s each on 16 vCPUs (AMD EPYC).", "r²SCAN+rVV10 single point of a slab in our DFT code, 3 runs (64 to 169 atoms): 28 to 155 s each on 16 vCPUs (AMD EPYC)."]}